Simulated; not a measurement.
{"formula": "Ra3Y4O9", "space_group": "R32", "property": "Bader charges", "method": {"name": "r²SCAN, with Bader's analysis of the density", "program": "our DFT code", "known_error": "In our tests on over 100 crystals, our DFT code's and VASP's mean charges of an element differed by 0.01 e in the median, and by about 0.3 e at most, in perchlorates, where our DFT code's match a calculation with all the electrons."}, "notes": ["A Bader charge is not an oxidation state: in a salt it's usually smaller, and in an alloy it also counts how the atoms share the space.", "Our own script averages the atoms' charges, and gives any maximum of the density on a bond between two like atoms of a non-metal or metalloid to those atoms.", "The values leave out spin–orbit coupling.", "The remaining notes are on the crystal's structure and ground state.", "Nearly all the compounds of Ra from which the hull is built are copies of like elements' compounds, so a missing competing phase is likelier than usual.", "The gap in r²SCAN is typically 20 to 30% too narrow, by our tests."], "values": {"mean_charges_e": {"Ra": 1.56, "Y": 2.16, "O": -1.48}, "mean_basin_volumes_Å3": {"Ra": 28.8, "Y": 12.7, "O": 15.9}}, "structure": {"cell": {"a": 6.162, "c": 25.576}, "sites": [["Ra", "3a", 0, 0, 0], ["Ra", "6c", 0, 0, 0.4188], ["Y", "6c", 0, 0, 0.1571], ["Y", "6c", 0, 0, 0.2817], ["O", "9d", 0.5406, 0, 0], ["O", "18f", 0.0128, 0.4714, 0.4437]], "relaxed_in": "r²SCAN", "starting_structure": "a guess, made by putting other elements into another crystal's structure, with its cell estimated from like compounds, by learned potentials and a fit to DFT's volumes"}, "ground_state": {"method": "r²SCAN", "program": "our DFT code", "energy_above_hull_meV_per_atom": 0, "magnetic_order": "none"}, "run_times": {"this_property": ["Our DFT code, r²SCAN single point with Bader charges (16 atoms, 196 k-points): 58 s on 4 vCPUs (Intel Xeon)."]}}